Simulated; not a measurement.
{"material": "Cmcm ZrSi₂(021) on Pnma Sr₂Sn(001)", "family": "metals on semiconductors and insulators", "design": {"substrate": "Sr2Sn", "film": "ZrSi2", "fit": 1}, "method": "One abrupt interface between two stoichiometric slabs in vacuum, at 0 K, with the film strained to the substrate. Indices are on the axes of each space group's standard setting. Each crystal was relaxed beforehand in r²SCAN+rVV10 in VASP. The learned potential PET-MAD ranked its faces and endings, and with D3 chose the arrangement, and but for magnetic metals and some other magnets set the film's thinning and inner displacements and each slab's far face, which DFT holds as they are. r²SCAN+rVV10 in our DFT code (PAW, 480 eV, dipole correction) relaxed up to 6 Å on each side of the interface, and the same atoms of each slab alone, for up to three pairs of endings. The values are those of the pair with the highest work of separation less the cost of its two cuts, which is the potential's less what the bare slabs gain in DFT. Band edges are those of the unstrained bulk crystals in HSE06, plus any spin–orbit shift from r²SCAN in VASP, lined up by the atoms' potentials in each slab's middle, and followed to the interface along any field there.", "check_against_measurements": {"summary": "The barriers were compared with published measurements on 249 pairs, whatever face was measured and with a pair's two barriers related by its measured gap, and were 0.45 eV off for electrons and 0.53 for holes (root mean square), with the largest misses on wide gaps. Their differences between two substrates under one metal beat predicting none, though for electrons only narrowly without the gaps of over 5 eV, but those between two metals on one substrate didn't: they were 0.44 eV off against 0.38, though 70% of those measured at 0.2 eV or more had the right sign. The works were compared with those of 62 pairs, mostly from liquid drops on ceramics or glass and then raised by 28% (the median by which the solid metals' calculated surface energies exceed their liquids' measured surface tensions), and were 0.76 J/m² too high on average, most of all on nitrides, SiC and diamond, and their differences were worse than predicting none (1.04 against 0.54 J/m²). The dipole is unchecked. Where two metals' barriers were calculated to differ by 0.65 eV or more, the measured difference was typically a third of that, so a ranking of metals is the calculation's, and may not hold in real contacts. The 25 electron barriers that were calculated at 0.6 eV or less, with 1.5 eV or more for holes, were 0.5 eV too low on average. About a fifth of the library was added after this comparison: most of its magnets, ordered alloys and semimetals, every crystal of over 24 atoms, and those with Pr, Nd or a noble gas. Eleven electron barriers with those metals, seven of them Cr's, were then 0.77 eV off, or 0.43 without Cr on BN, which was 2.2 eV too low. Three more were stopped unfinished.", "properties": {"electron barrier": {"bar": "missed, with an error in a change of substrate of 0.63 eV, against a bar of 0.40 and 1.31 for predicting no change", "least_change_taken_as_resolved": "0.65 eV"}, "hole barrier": {"bar": "missed, with an error in a change of substrate of 0.80 eV, against a bar of 0.40 and 1.71 for predicting no change", "least_change_taken_as_resolved": "0.8 eV"}}, "failed": {"a barrier's change between two metals on one substrate": "an error of 0.44 eV, against a bar of 0.40 and 0.38 for predicting no change", "work of separation": "an error in a change of 1.04 J/m², against a bar of 0.45 and 0.54 for predicting no change"}}, "known_limit": "Against measurements of liquid metals on crystals with a gap, this method's works of separation did worse than predicting no change. They are those of ideal, clean faces, and can be many times the measured ones, above all on diamond, SiC and nitrides.", "warnings": ["Nothing tests how far the two crystals would react in time, or whether this interface could be grown. Other faces, endings or oxygen contents can give very different values."], "substrate": {"formula": "Sr2Sn", "space_group": "Pnma", "lattice_lengths_A": [8.388, 5.35, 10.078], "face": "(001)", "cells_in_the_ending": 1, "outer_planes_before_relaxing": "Sr, Sn at 0.7 Å, Sr at 1.1 Å, Sr at 2.6 Å", "on_the_relaxed_bare_face": "each element's outermost atom lies at a depth of 0.0 Å for Sr and 0.7 Å for Sn", "hse06_gap_eV": 0.53, "r2scan_rvv10_gap_without_spin_orbit_coupling_eV": 0.47, "spin_orbit_coupling_included": true, "bare_ionisation_energy_eV": 2.68, "bare_electron_affinity_eV": 2.15}, "film": {"formula": "ZrSi2", "space_group": "Cmcm", "lattice_lengths_A": [3.682, 14.811, 3.664], "face": "(021)", "cells_in_the_ending": 1, "outer_planes_before_relaxing": "Si, Si at 0.3 Å, Zr₂ at 1.2 Å, Si at 2.0 Å", "on_the_relaxed_bare_face": "each element's outermost atom lies at a depth of 0.0 Å for Si and 1.1 Å for Zr", "note": "The lattice lengths are the unstrained crystal's, and the bare levels the strained film's.", "bare_work_function_eV": 4.84}, "fit": "3 cells of ZrSi₂(021) on 2 of Sr₂Sn(001), with [3-12] along [1-10], in 89.8 Å² and 132 atoms; the film is strained by +1.5% and −3.1% in the plane and +0.9% along its normal", "values": {"electron_barrier_eV": 0.28, "hole_barrier_eV": 0.24, "work_of_separation_J_per_m2": 1.52, "shortest_distance_across_A": 2.59, "interface_dipole_eV": 2.4}, "standard_errors": {}, "definitions": {"electron_barrier_eV": "The substrate's conduction edge less the Fermi level.", "hole_barrier_eV": "The Fermi level less the substrate's valence edge.", "work_of_separation_J_per_m2": "The energy to part the interface into two relaxed slabs, with the film still strained.", "shortest_distance_across_A": "The shortest distance between an atom of the substrate and one of the film.", "interface_dipole_eV": "How far joining raises the film's levels against the substrate's, from where a common vacuum level puts them."}, "search": ["the learned potential PET-MAD, with D3's dispersion, relaxed 32 placings, and has a work of separation of 1.65 J/m² for this one", "Sr₂Sn ends, before relaxing and in one cell of its face, in Sr, Sn at 0.7 Å, Sr at 1.1 Å, Sr at 2.6 Å", "ZrSi₂ ends, before relaxing and in one cell of its face, in Si, Si at 0.3 Å, Zr₂ at 1.2 Å, Si at 2.0 Å"], "other_endings": [], "bonding": "shortest distance across 2.59 Å (Si–Sn, the film's atom first); contacts within 1.17 times their covalent radii and 0.7 Å of both atoms' shortest: Si–Sn 3.3 per nm² at 2.59–2.77 Å, Si–Sr 8.9 per nm² at 3.00–3.27 Å, Zr–Sr 3.3 per nm² at 3.40–3.58 Å, Zr–Sn 1.1 per nm² at 3.42 Å", "structure": {"cell_A": [[5.35, 8.388, 0.0], [-5.35, 8.388, 0.0], [0.0, 0.0, 50.4]], "symbols": "Sr Sn Sr Sr Sn Sr Sr Sn Sr Sr Sn Sr Sr Sn Sr Sr Sn Sr Sr Sn Sr Sr Sn Sr Sr Sn Sr Sr Sn Sr Sr Sn Sr Sr Sn Sr Sr Sn Sr Sr Sn Sr Sr Sn Sr Sr Sn Sr Sr Sn Sr Sr Sn Sr Sr Sn Sr Sr Sn Sr Si Si Zr Zr Si Si Si Si Zr Zr Si Si Si Si Zr Zr Si Si Si Si Zr Zr Si Si Si Si Zr Zr Si Si Si Si Zr Zr Si Si Si Si Zr Zr Si Si Si Si Zr Zr Si Si Si Si Zr Zr Si Si Si Si Zr Zr Si Si Si Si Zr Zr Si Si Si Si Zr Zr Si Si", "substrate_atoms": 60, "positions_from_the_learned_potential_A": [[-1.34, 12.33, 6.67], [1.34, 2.15, 7.41], [1.33, 7.22, 7.38], [-1.34, 9.58, 9.08], [-1.34, 14.64, 9.3], [1.34, 4.05, 10.15], [1.34, 8.21, 11.52], [-1.34, 10.5, 12.27], [-1.34, 13.89, 12.6], [1.34, 2.88, 14.09], [1.34, 6.28, 14.42], [-1.34, 8.57, 15.17], [-1.34, 12.76, 16.56], [-4.01, 10.48, 17.3], [1.34, 7.08, 17.64], [-1.34, 9.7, 19.13], [4.01, 6.3, 19.46], [1.34, 4.02, 20.21], [1.34, 8.21, 21.6], [-1.34, 10.5, 22.34], [-1.34, 13.89, 22.68], [1.34, 2.88, 24.16], [1.34, 6.28, 24.5], [-1.34, 8.57, 25.25], [-1.35, 12.74, 26.46], [-3.97, 10.35, 27.26], [1.17, 7.1, 27.93], [-1.35, 9.42, 29.24], [4.01, 6.38, 29.32], [1.88, 3.94, 29.9], [-1.34, 3.94, 6.67], [1.34, 10.54, 7.41], [-4.02, 7.22, 7.38], [4.01, 9.58, 9.08], [-1.34, 6.26, 9.3], [1.34, 12.44, 10.15], [-4.01, 8.21, 11.52], [-1.34, 2.11, 12.27], [-1.34, 5.5, 12.6], [1.34, 11.27, 14.09], [1.34, 14.67, 14.42], [4.01, 8.57, 15.17], [-1.34, 4.37, 16.56], [1.34, 10.48, 17.3], [-4.01, 7.08, 17.64], [4.01, 9.7, 19.13], [-1.34, 6.3, 19.46], [1.34, 12.4, 20.21], [-4.01, 8.21, 21.6], [-1.34, 2.11, 22.34], [-1.34, 5.5, 22.68], [1.34, 11.27, 24.16], [1.34, 14.67, 24.5], [4.01, 8.57, 25.25], [-1.34, 4.24, 26.58], [1.28, 10.34, 27.26], [-3.87, 7.09, 27.91], [4.01, 9.85, 29.44], [-1.35, 5.33, 29.74], [0.78, 12.32, 29.9], [-1.34, 12.13, 43.73], [-1.34, 8.21, 43.28], [2.23, 5.57, 42.63], [-3.13, 10.3, 42.49], [-3.12, 7.55, 41.76], [-1.34, 12.32, 41.41], [-1.34, 10.12, 40.44], [2.23, 6.64, 40.03], [2.22, 3.91, 39.36], [-3.13, 8.6, 39.1], [-1.34, 14.25, 38.42], [-1.34, 10.73, 38.08], [-1.34, 8.53, 37.1], [2.22, 5.01, 36.77], [-3.12, 10.66, 36.07], [4.01, 6.96, 35.8], [-1.34, 12.63, 35.13], [-1.34, 9.15, 34.73], [2.21, 6.94, 33.74], [-3.13, 11.76, 33.39], [-3.16, 8.98, 32.72], [-1.34, 13.75, 32.56], [-1.34, 11.01, 31.88], [-1.34, 7.3, 31.43], [2.23, 12.13, 43.73], [2.23, 8.21, 43.28], [0.44, 13.96, 42.63], [0.44, 10.3, 42.49], [0.44, 7.55, 41.76], [2.23, 12.32, 41.41], [2.22, 10.12, 40.44], [0.44, 15.03, 40.03], [0.44, 12.3, 39.36], [0.44, 8.6, 39.1], [-3.13, 5.86, 38.42], [2.22, 10.73, 38.08], [2.22, 8.53, 37.1], [0.44, 13.4, 36.77], [0.44, 10.66, 36.07], [-3.12, 6.97, 35.81], [2.22, 12.63, 35.16], [2.21, 9.1, 34.77], [0.46, 15.33, 33.74], [0.45, 11.76, 33.39], [0.47, 8.98, 32.71], [-3.07, 5.35, 32.58], [2.35, 10.96, 32.02], [2.2, 7.14, 31.3], [0.44, 3.74, 43.73], [-4.91, 8.21, 43.28], [-1.34, 5.57, 42.63], [4.01, 10.3, 42.49], [4.01, 7.55, 41.76], [0.44, 3.93, 41.41], [0.44, 1.73, 40.44], [-1.34, 6.64, 40.03], [-1.34, 3.91, 39.36], [4.01, 8.6, 39.1], [0.44, 5.86, 38.42], [0.44, 2.34, 38.08], [-4.91, 8.53, 37.1], [-1.34, 5.01, 36.77], [-1.34, 2.26, 36.1], [0.44, 6.97, 35.81], [0.45, 4.24, 35.16], [0.45, 0.71, 34.77], [-1.34, 6.97, 33.77], [-1.34, 3.37, 33.54], [4.01, 8.92, 32.83], [0.38, 5.35, 32.58], [0.32, 2.57, 32.02], [0.47, 15.53, 31.3]], "relaxed_positions_A": [[-1.34, 12.33, 6.67], [1.34, 2.15, 7.41], [1.33, 7.22, 7.38], [-1.34, 9.58, 9.08], [-1.34, 14.64, 9.3], [1.34, 4.05, 10.15], [1.34, 8.21, 11.52], [-1.34, 10.5, 12.27], [-1.34, 13.89, 12.6], [1.34, 2.88, 14.09], [1.34, 6.28, 14.42], [-1.34, 8.57, 15.17], [-1.34, 12.76, 16.56], [-4.01, 10.48, 17.3], [1.34, 7.08, 17.64], [-1.34, 9.7, 19.13], [4.01, 6.3, 19.46], [1.34, 4.02, 20.21], [1.34, 8.21, 21.6], [-1.34, 10.5, 22.34], [-1.34, 13.89, 22.68], [1.34, 2.88, 24.16], [1.34, 6.28, 24.5], [-1.34, 8.57, 25.25], [-1.34, 12.74, 26.43], [-3.94, 10.37, 27.27], [1.21, 7.12, 27.88], [-1.34, 9.41, 29.26], [4.01, 6.49, 29.4], [1.9, 3.96, 29.89], [-1.34, 3.94, 6.67], [1.34, 10.54, 7.41], [-4.02, 7.22, 7.38], [4.01, 9.58, 9.08], [-1.34, 6.26, 9.3], [1.34, 12.44, 10.15], [-4.01, 8.21, 11.52], [-1.34, 2.11, 12.27], [-1.34, 5.5, 12.6], [1.34, 11.27, 14.09], [1.34, 14.67, 14.42], [4.01, 8.57, 15.17], [-1.34, 4.37, 16.56], [1.34, 10.48, 17.3], [-4.01, 7.08, 17.64], [4.01, 9.7, 19.13], [-1.34, 6.3, 19.46], [1.34, 12.4, 20.21], [-4.01, 8.21, 21.6], [-1.34, 2.11, 22.34], [-1.34, 5.5, 22.68], [1.34, 11.27, 24.16], [1.34, 14.67, 24.5], [4.01, 8.57, 25.25], [-1.34, 4.26, 26.55], [1.26, 10.37, 27.27], [-3.89, 7.12, 27.88], [4.01, 9.95, 29.43], [-1.34, 5.41, 29.7], [0.77, 12.35, 29.89], [-1.34, 12.11, 43.78], [-1.34, 8.19, 43.33], [2.23, 5.54, 42.68], [-3.13, 10.28, 42.54], [-3.12, 7.52, 41.8], [-1.34, 12.29, 41.45], [-1.34, 10.09, 40.49], [2.23, 6.61, 40.08], [2.23, 3.88, 39.4], [-3.13, 8.57, 39.14], [-1.34, 14.22, 38.46], [-1.34, 10.7, 38.13], [-1.34, 8.5, 37.15], [2.23, 4.99, 36.81], [-3.12, 10.62, 36.12], [4.01, 6.94, 35.84], [-1.34, 12.59, 35.16], [-1.34, 9.08, 34.78], [2.22, 6.92, 33.79], [-3.14, 11.73, 33.43], [-3.17, 8.95, 32.76], [-1.34, 13.73, 32.62], [-1.34, 10.99, 31.91], [-1.34, 7.31, 31.46], [2.23, 12.11, 43.78], [2.23, 8.19, 43.33], [0.44, 13.93, 42.68], [0.44, 10.28, 42.54], [0.44, 7.52, 41.8], [2.23, 12.29, 41.45], [2.22, 10.09, 40.49], [0.44, 15.0, 40.08], [0.44, 12.27, 39.4], [0.44, 8.57, 39.14], [-3.13, 5.83, 38.46], [2.22, 10.7, 38.13], [2.22, 8.5, 37.15], [0.44, 13.37, 36.81], [0.44, 10.62, 36.12], [-3.12, 6.95, 35.85], [2.22, 12.59, 35.18], [2.21, 9.06, 34.81], [0.45, 15.31, 33.79], [0.45, 11.73, 33.43], [0.48, 8.95, 32.76], [-3.08, 5.33, 32.62], [2.31, 10.93, 32.04], [2.18, 7.14, 31.37], [0.44, 3.72, 43.78], [-4.91, 8.19, 43.33], [-1.34, 5.54, 42.68], [4.01, 10.28, 42.54], [4.01, 7.52, 41.8], [0.44, 3.9, 41.45], [0.44, 1.71, 40.49], [-1.34, 6.61, 40.08], [-1.34, 3.88, 39.4], [4.01, 8.57, 39.14], [0.44, 5.83, 38.46], [0.44, 2.31, 38.13], [-4.91, 8.5, 37.15], [-1.34, 4.99, 36.81], [-1.34, 2.22, 36.14], [0.44, 6.95, 35.85], [0.45, 4.2, 35.18], [0.45, 0.67, 34.81], [-1.34, 6.94, 33.81], [-1.34, 3.34, 33.55], [4.01, 8.91, 32.85], [0.39, 5.33, 32.62], [0.36, 2.54, 32.04], [0.49, 15.53, 31.37]], "largest_force_eV_per_A": 0.034}, "run_times": ["structure search with the learned potential PET-MAD and D3 (132 atoms): 211 s on 16 vCPUs (AMD EPYC).", "r²SCAN+rVV10 potentials and edges of a bulk crystal in our DFT code (12 atoms): 5 s on 16 vCPUs (AMD EPYC).", "HSE06 band edges of a bulk crystal in our DFT code (12 atoms): 15 s on 16 vCPUs (Intel Xeon).", "r²SCAN+rVV10 relaxation of a slab in our DFT code, 3 runs (60 to 132 atoms): 61 to 176 s each on 16 vCPUs (AMD EPYC, Intel Xeon).", "r²SCAN+rVV10 single point of a slab in our DFT code, 3 runs (60 to 132 atoms): 62 to 392 s each on 16 vCPUs (Intel Xeon)."]}